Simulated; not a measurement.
{"material": "Pbcn W₂C(101) on Fm-3m Cs₂SnCl₆(111)", "family": "metals on semiconductors and insulators", "design": {"substrate": "Cs2SnCl6", "film": "W2C", "fit": 1}, "method": "One abrupt interface between two stoichiometric slabs in vacuum, at 0 K, with the film strained to the substrate. Indices are on the axes of each space group's standard setting. Each crystal was relaxed beforehand in r²SCAN+rVV10 in VASP. The learned potential PET-MAD ranked its faces and endings, and with D3 chose the arrangement, and but for magnetic metals and some other magnets set the film's thinning and inner displacements and each slab's far face, which DFT holds as they are. r²SCAN+rVV10 in our DFT code (PAW, 480 eV, dipole correction) relaxed up to 6 Å on each side of the interface, and the same atoms of each slab alone, for up to three pairs of endings. The values are those of the pair with the highest work of separation less the cost of its two cuts, which is the potential's less what the bare slabs gain in DFT. Band edges are those of the unstrained bulk crystals in HSE06, plus any spin–orbit shift from r²SCAN in VASP, lined up by the atoms' potentials in each slab's middle, and followed to the interface along any field there.", "check_against_measurements": {"summary": "The barriers were compared with published measurements on 249 pairs, whatever face was measured and with a pair's two barriers related by its measured gap, and were 0.45 eV off for electrons and 0.53 for holes (root mean square), with the largest misses on wide gaps. Their differences between two substrates under one metal beat predicting none, though for electrons only narrowly without the gaps of over 5 eV, but those between two metals on one substrate didn't: they were 0.44 eV off against 0.38, though 70% of those measured at 0.2 eV or more had the right sign. The works were compared with those of 62 pairs, mostly from liquid drops on ceramics or glass and then raised by 28% (the median by which the solid metals' calculated surface energies exceed their liquids' measured surface tensions), and were 0.76 J/m² too high on average, most of all on nitrides, SiC and diamond, and their differences were worse than predicting none (1.04 against 0.54 J/m²). The dipole is unchecked. Where two metals' barriers were calculated to differ by 0.65 eV or more, the measured difference was typically a third of that, so a ranking of metals is the calculation's, and may not hold in real contacts. The 25 electron barriers that were calculated at 0.6 eV or less, with 1.5 eV or more for holes, were 0.5 eV too low on average. About a fifth of the library was added after this comparison: most of its magnets, ordered alloys and semimetals, every crystal of over 24 atoms, and those with Pr, Nd or a noble gas. Eleven electron barriers with those metals, seven of them Cr's, were then 0.77 eV off, or 0.43 without Cr on BN, which was 2.2 eV too low. Three more were stopped unfinished.", "properties": {"electron barrier": {"bar": "missed, with an error in a change of substrate of 0.63 eV, against a bar of 0.40 and 1.31 for predicting no change", "least_change_taken_as_resolved": "0.65 eV"}, "hole barrier": {"bar": "missed, with an error in a change of substrate of 0.80 eV, against a bar of 0.40 and 1.71 for predicting no change", "least_change_taken_as_resolved": "0.8 eV"}}, "failed": {"a barrier's change between two metals on one substrate": "an error of 0.44 eV, against a bar of 0.40 and 0.38 for predicting no change", "work of separation": "an error in a change of 1.04 J/m², against a bar of 0.45 and 0.54 for predicting no change"}}, "known_limit": "Against measurements of liquid metals on crystals with a gap, this method's works of separation did worse than predicting no change. They are those of ideal, clean faces, and can be many times the measured ones, above all on diamond, SiC and nitrides. Our DFT code often warns that a k-mesh, which is shifted off Γ, lacks the crystal's symmetry. For 107 bulk crystals with that warning, the HSE06 gaps were within 0.1 eV of VASP's. Its effect on the slabs is untested.", "warnings": ["Nothing tests how far the two crystals would react in time, or whether this interface could be grown. Other faces, endings or oxygen contents can give very different values."], "caution": "Some of these results are doubtful; see the notes after them.", "substrate": {"formula": "Cs2SnCl6", "space_group": "Fm-3m", "lattice_lengths_A": [10.288, 10.288, 10.288], "face": "(111)", "cells_in_the_ending": 1, "outer_planes_before_relaxing": "CsCl₃, Sn at 1.5 Å, CsCl₃ at 2.9 Å", "on_the_relaxed_bare_face": "each element's outermost atom lies at a depth of 0.0 Å for Cl, 0.0 Å for Cs and 1.4 Å for Sn", "hse06_gap_eV": 3.92, "r2scan_rvv10_gap_without_spin_orbit_coupling_eV": 3.06, "spin_orbit_coupling_included": true, "bare_ionisation_energy_eV": 7.65, "bare_electron_affinity_eV": 3.73}, "film": {"formula": "W2C", "space_group": "Pbcn", "lattice_lengths_A": [4.705, 6.063, 5.194], "face": "(101)", "cells_in_the_ending": 1, "outer_planes_before_relaxing": "W, W₂ at 1.2 Å, WC₂ at 1.5 Å, W at 1.7 Å (the cut goes through a plane of W₂, and leaves it partly filled, with W)", "on_the_relaxed_bare_face": "each element's outermost atom lies at a depth of 0.0 Å for W and 0.7 Å for C", "note": "The lattice lengths are the unstrained crystal's, and the bare levels the strained film's.", "bare_work_function_eV": 4.25}, "fit": "2 cells of W₂C(101) on 2 of Cs₂SnCl₆(111), with [10-1] along [10-1], in 91.7 Å² and 156 atoms; the film is strained by +3.9% and +3.8% in the plane and −2.7% along its normal", "values": {"electron_barrier_eV": 0.04, "hole_barrier_eV": 3.88, "work_of_separation_J_per_m2": 1.75, "shortest_distance_across_A": 2.47, "interface_dipole_eV": 0.48}, "standard_errors": {"electron_barrier_eV": 0.2, "hole_barrier_eV": 0.2, "interface_dipole_eV": 0.2}, "definitions": {"electron_barrier_eV": "The substrate's conduction edge less the Fermi level.", "hole_barrier_eV": "The Fermi level less the substrate's valence edge.", "work_of_separation_J_per_m2": "The energy to part the interface into two relaxed slabs, with the film still strained.", "shortest_distance_across_A": "The shortest distance between an atom of the substrate and one of the film.", "interface_dipole_eV": "How far joining raises the film's levels against the substrate's, from where a common vacuum level puts them.", "standard_errors": "Rough allowances for tied endings, a field in a slab, charge in r²SCAN's bands or a semimetal's gap on the k-mesh. They aren't statistical, and leave out the method's own error."}, "search": ["the learned potential PET-MAD, with D3's dispersion, relaxed 48 placings of 3 pairs of endings, and has a work of separation of 1.79 J/m² for this one", "Cs₂SnCl₆ ends, before relaxing and in one cell of its face, in CsCl₃, Sn at 1.5 Å, CsCl₃ at 2.9 Å", "W₂C ends, before relaxing and in one cell of its face, in W, W₂ at 1.2 Å, WC₂ at 1.5 Å, W at 1.7 Å (the cut goes through a plane of W₂, and leaves it partly filled, with W)"], "other_endings": ["in the same DFT with W₂C ending in W₂, WC₂ at 0.4 Å, W at 0.6 Å, W₂ at 1.8 Å, which ranks 0.25 J/m² behind: electron barrier −0.07 eV, hole barrier 3.99 eV, dipole +0.76 eV and work of separation 1.43 J/m², with a bare work function of 4.43 eV for W₂C and W–Cl nearest across (its joined cell's furthest atom, of Cl, moved 3.02 Å; less sure, for charge in r²SCAN's own bands, a negative barrier, a rearranged joined cell and the start of a reaction or of mixing)", "in the same DFT with W₂C ending in WC₂, W₂ at 0.5 Å, W₂ at 1.7 Å, WC₂ at 2.1 Å (the cut goes through a plane of W₂C₂, and leaves it partly filled, with WC₂), which ranks 0.54 J/m² behind: electron barrier 0.59 eV, hole barrier 3.33 eV, dipole +0.23 eV and work of separation 1.22 J/m², with a bare work function of 4.55 eV for W₂C and W–Cl nearest across (its joined cell's furthest atom, of Cl, moved 2.35 Å; less sure, for a rearranged joined cell and the start of a reaction or of mixing)"], "bonding": "shortest distance across 2.47 Å (W–Cl, the film's atom first); contacts within 1.17 times their covalent radii and 0.7 Å of both atoms' shortest: W–Cl 10.9 per nm² at 2.47–2.55 Å, C–Cs 2.2 per nm² at 3.67–3.71 Å, W–Cs 1.1 per nm² at 3.84 Å", "structure": {"cell_A": [[7.274, 0.0, 0.0], [0.0, 12.6, 0.0], [0.0, 0.0, 48.0]], "symbols": "Cs Cl Cl Cl Sn Cl Cl Cl Cs Cs Cl Cl Cl Sn Cl Cl Cl Cs Cs Cl Cl Cl Sn Cl Cl Cl Cs Cs Cl Cl Cl Sn Cl Cl Cl Cs Cs Cl Cl Cl Sn Cl Cl Cl Cs Cs Cl Cl Cl Sn Cl Cl Cl Cs Cs Cl Cl Cl Sn Cl Cl Cl Cs Cs Cl Cl Cl Sn Cl Cl Cl Cs W C C W W W W C C W W W W C C W W W W C C W W W W C C W W W W C C W W W W C C W W W W C C W W W W C C W W W W C C W W W W C C W W W W C C W W W W C C W W W W C C W W W", "substrate_atoms": 72, "positions_from_the_learned_potential_A": [[7.27, 4.2, 6.56], [5.53, 1.0, 6.58], [3.63, 4.29, 6.57], [1.73, 1.01, 6.57], [7.27, 0.0, 7.97], [5.37, 5.3, 9.41], [7.27, 2.0, 9.41], [1.91, 5.3, 9.41], [3.64, 2.1, 9.51], [7.27, 0.0, 12.48], [1.9, 3.1, 12.55], [3.64, 0.1, 12.55], [5.37, 3.1, 12.55], [3.64, 2.1, 13.96], [5.37, 1.1, 15.38], [3.64, 4.1, 15.38], [1.9, 1.1, 15.38], [0.0, 4.2, 15.45], [3.64, 2.1, 18.42], [5.54, 5.2, 18.49], [0.0, 2.2, 18.49], [1.73, 5.2, 18.49], [0.0, 4.2, 19.9], [1.73, 3.2, 21.32], [0.0, 6.2, 21.32], [5.54, 3.2, 21.32], [7.27, 0.0, 21.39], [7.22, 4.25, 24.2], [5.52, 1.04, 24.76], [3.6, 4.24, 24.5], [1.81, 1.06, 24.37], [0.18, 0.03, 25.97], [5.54, 5.51, 28.59], [6.55, 2.2, 28.63], [2.18, 5.72, 29.03], [3.43, 2.07, 27.22], [3.64, 10.5, 6.56], [1.9, 7.3, 6.58], [7.27, 10.59, 6.57], [5.37, 7.31, 6.57], [3.63, 6.3, 7.97], [1.73, 11.6, 9.41], [3.63, 8.3, 9.41], [5.54, 11.6, 9.41], [0.0, 8.4, 9.51], [3.64, 6.3, 12.48], [5.54, 9.4, 12.55], [7.27, 6.4, 12.55], [1.73, 9.4, 12.55], [7.27, 8.4, 13.96], [1.73, 7.4, 15.38], [0.0, 10.4, 15.38], [5.54, 7.4, 15.38], [3.64, 10.5, 15.45], [7.27, 8.4, 18.42], [1.9, 11.5, 18.49], [3.64, 8.5, 18.49], [5.37, 11.5, 18.49], [3.64, 10.5, 19.9], [5.37, 9.5, 21.32], [3.64, 12.5, 21.32], [1.9, 9.5, 21.32], [3.64, 6.3, 21.39], [3.67, 10.47, 24.24], [1.78, 7.38, 24.55], [0.01, 10.55, 24.58], [5.43, 7.37, 24.67], [3.55, 6.33, 25.97], [2.19, 11.98, 29.01], [3.56, 9.05, 27.85], [5.47, 11.68, 28.51], [0.05, 8.59, 27.45], [4.32, 2.46, 41.18], [2.72, 3.71, 41.44], [6.41, 2.29, 41.24], [1.18, 2.37, 40.89], [1.5, 5.21, 40.75], [6.42, 4.02, 39.93], [6.32, 7.04, 39.81], [4.88, 5.53, 39.72], [1.23, 7.05, 39.63], [3.43, 7.07, 39.41], [3.48, 3.99, 39.35], [1.02, 5.52, 38.2], [1.08, 2.35, 38.16], [6.83, 3.9, 37.92], [3.22, 2.33, 37.93], [5.37, 2.3, 37.68], [5.39, 5.48, 37.59], [3.09, 3.92, 36.52], [3.1, 7.08, 36.47], [1.6, 5.49, 36.22], [5.26, 7.09, 36.22], [0.14, 7.06, 35.95], [0.13, 3.91, 35.91], [5.1, 5.5, 34.84], [5.11, 2.3, 34.74], [3.62, 3.91, 34.56], [0.0, 2.29, 34.51], [2.15, 2.31, 34.24], [2.18, 5.52, 34.2], [7.14, 3.91, 33.15], [7.15, 7.11, 33.02], [5.68, 5.53, 32.89], [2.02, 7.05, 32.73], [4.15, 7.15, 32.53], [4.21, 3.94, 32.59], [1.81, 5.27, 31.46], [1.92, 2.56, 31.53], [0.33, 3.89, 30.95], [3.96, 2.36, 30.95], [6.1, 2.44, 31.0], [6.14, 5.37, 30.94], [3.87, 4.25, 30.09], [4.32, 8.76, 41.18], [2.72, 10.01, 41.44], [6.41, 8.59, 41.24], [1.18, 8.67, 40.89], [1.5, 11.51, 40.75], [6.42, 10.32, 39.93], [6.32, 0.74, 39.81], [4.88, 11.83, 39.72], [1.23, 0.75, 39.63], [3.43, 0.77, 39.41], [3.48, 10.29, 39.35], [1.02, 11.82, 38.2], [1.08, 8.65, 38.16], [6.83, 10.2, 37.92], [3.22, 8.63, 37.93], [5.37, 8.6, 37.68], [5.39, 11.78, 37.59], [3.09, 10.22, 36.52], [3.1, 0.78, 36.47], [1.6, 11.79, 36.22], [5.26, 0.79, 36.22], [0.14, 0.76, 35.95], [0.13, 10.21, 35.91], [5.1, 11.81, 34.81], [5.1, 8.62, 34.76], [3.62, 10.23, 34.56], [7.27, 8.62, 34.53], [2.15, 8.63, 34.27], [2.17, 11.83, 34.18], [7.15, 10.22, 33.12], [7.15, 0.82, 32.93], [5.67, 11.83, 32.83], [2.03, 0.74, 32.66], [4.17, 0.88, 32.49], [4.15, 10.27, 32.57], [1.83, 11.49, 31.43], [1.9, 8.81, 31.53], [0.32, 10.11, 30.88], [3.96, 8.62, 31.02], [6.09, 8.68, 31.16], [6.07, 11.54, 30.88], [3.86, 10.37, 29.95]], "relaxed_positions_A": [[7.27, 4.2, 6.56], [5.53, 1.0, 6.58], [3.63, 4.29, 6.57], [1.73, 1.01, 6.57], [7.27, 0.0, 7.97], [5.37, 5.3, 9.41], [7.27, 2.0, 9.41], [1.91, 5.3, 9.41], [3.64, 2.1, 9.51], [7.27, 0.0, 12.48], [1.9, 3.1, 12.55], [3.64, 0.1, 12.55], [5.37, 3.1, 12.55], [3.64, 2.1, 13.96], [5.37, 1.1, 15.38], [3.64, 4.1, 15.38], [1.9, 1.1, 15.38], [0.0, 4.2, 15.45], [3.64, 2.1, 18.42], [5.54, 5.2, 18.49], [0.0, 2.2, 18.49], [1.73, 5.2, 18.49], [0.0, 4.2, 19.9], [1.73, 3.2, 21.32], [0.0, 6.2, 21.32], [5.54, 3.2, 21.32], [7.27, 0.0, 21.39], [7.23, 4.23, 24.26], [5.55, 1.03, 24.76], [3.61, 4.25, 24.48], [1.83, 1.07, 24.37], [0.2, 0.02, 26.01], [5.52, 5.5, 28.5], [6.63, 2.19, 28.58], [2.19, 5.8, 29.05], [3.49, 2.07, 27.27], [3.64, 10.5, 6.56], [1.9, 7.3, 6.58], [7.27, 10.59, 6.57], [5.37, 7.31, 6.57], [3.63, 6.3, 7.97], [1.73, 11.6, 9.41], [3.63, 8.3, 9.41], [5.54, 11.6, 9.41], [0.0, 8.4, 9.51], [3.64, 6.3, 12.48], [5.54, 9.4, 12.55], [7.27, 6.4, 12.55], [1.73, 9.4, 12.55], [7.27, 8.4, 13.96], [1.73, 7.4, 15.38], [0.0, 10.4, 15.38], [5.54, 7.4, 15.38], [3.64, 10.5, 15.45], [7.27, 8.4, 18.42], [1.9, 11.5, 18.49], [3.64, 8.5, 18.49], [5.37, 11.5, 18.49], [3.64, 10.5, 19.9], [5.37, 9.5, 21.32], [3.64, 12.5, 21.32], [1.9, 9.5, 21.32], [3.64, 6.3, 21.39], [3.67, 10.48, 24.31], [1.78, 7.39, 24.48], [0.01, 10.56, 24.58], [5.41, 7.35, 24.67], [3.52, 6.34, 25.96], [2.2, 12.07, 29.05], [3.48, 9.13, 27.7], [5.48, 11.67, 28.41], [-0.01, 8.57, 27.48], [4.36, 2.43, 41.16], [2.75, 3.69, 41.42], [6.45, 2.27, 41.23], [1.21, 2.34, 40.88], [1.54, 5.19, 40.74], [6.45, 4.0, 39.91], [6.35, 7.02, 39.79], [4.91, 5.51, 39.7], [1.26, 7.02, 39.62], [3.46, 7.04, 39.39], [3.52, 3.97, 39.34], [1.06, 5.5, 38.19], [1.12, 2.33, 38.15], [6.87, 3.88, 37.9], [3.25, 2.31, 37.91], [5.41, 2.28, 37.67], [5.43, 5.46, 37.57], [3.12, 3.9, 36.5], [3.13, 7.05, 36.45], [1.63, 5.46, 36.2], [5.29, 7.07, 36.2], [0.17, 7.04, 35.94], [0.17, 3.89, 35.9], [5.1, 5.47, 34.82], [5.13, 2.31, 34.74], [3.62, 3.91, 34.53], [0.0, 2.25, 34.48], [2.15, 2.31, 34.19], [2.19, 5.52, 34.17], [7.12, 3.91, 33.12], [7.18, 7.09, 32.98], [5.67, 5.52, 32.86], [2.04, 7.05, 32.71], [4.17, 7.16, 32.47], [4.22, 3.91, 32.55], [1.82, 5.23, 31.47], [1.91, 2.58, 31.5], [0.3, 3.9, 30.93], [3.96, 2.42, 30.89], [6.13, 2.39, 30.99], [6.11, 5.37, 30.92], [3.89, 4.32, 30.03], [4.36, 8.73, 41.16], [2.75, 9.99, 41.42], [6.45, 8.57, 41.23], [1.21, 8.64, 40.88], [1.54, 11.49, 40.74], [6.45, 10.3, 39.91], [6.35, 0.72, 39.79], [4.91, 11.81, 39.7], [1.26, 0.72, 39.62], [3.46, 0.74, 39.39], [3.52, 10.27, 39.34], [1.06, 11.79, 38.19], [1.12, 8.63, 38.15], [6.87, 10.18, 37.9], [3.25, 8.61, 37.91], [5.41, 8.58, 37.67], [5.43, 11.76, 37.57], [3.12, 10.2, 36.5], [3.13, 0.75, 36.45], [1.63, 11.76, 36.2], [5.29, 0.77, 36.2], [0.17, 0.74, 35.94], [0.17, 10.19, 35.9], [5.11, 11.77, 34.78], [5.12, 8.64, 34.75], [3.61, 10.23, 34.52], [7.27, 8.59, 34.49], [2.13, 8.66, 34.21], [2.21, 11.85, 34.15], [7.13, 10.22, 33.09], [7.17, 0.8, 32.89], [5.65, 11.82, 32.79], [2.04, 0.74, 32.63], [4.21, 0.92, 32.44], [4.16, 10.24, 32.53], [1.82, 11.46, 31.44], [1.86, 8.81, 31.51], [0.28, 10.12, 30.84], [3.94, 8.63, 30.96], [6.1, 8.66, 31.14], [6.01, 11.51, 30.83], [3.87, 10.35, 29.88]], "largest_force_eV_per_A": 0.058}, "notes_on_the_results": {"warnings": ["The Fermi level has reached r²SCAN's own conduction band, whose carriers hold it back, so the barriers are less sure. The edges are read just behind the relaxed atoms.", "The joined cell has rearranged, moving an atom of Cl in Cs₂SnCl₆ by 1.9 Å, and another search could end elsewhere.", "The crystals have begun to react or mix, and the values include that. These atoms have lost at least half of their shortest bonds to their own crystal, and are bonded to the other: 6 Cl of Cs₂SnCl₆ (from Sn to W)."]}, "run_times": ["structure search with the learned potential PET-MAD and D3 (156 atoms): 325 s on 16 vCPUs (AMD EPYC).", "r²SCAN+rVV10 potentials and edges of a bulk crystal in our DFT code (9 atoms): 6 s on 16 vCPUs (AMD EPYC).", "HSE06 band edges of a bulk crystal in our DFT code (9 atoms): 10 s on 16 vCPUs (AMD EPYC).", "r²SCAN+rVV10 relaxation of a slab in our DFT code, 7 runs (72 to 156 atoms): 53 to 1,008 s each on 16 vCPUs (AMD EPYC).", "r²SCAN+rVV10 single point of a slab in our DFT code, 3 runs (156 atoms): 203 to 324 s each on 60 vCPUs (AMD EPYC, Intel Xeon).", "r²SCAN+rVV10 single point of a slab in our DFT code, 4 runs (72 to 84 atoms): 95 to 156 s each on 16 vCPUs (AMD EPYC)."]}